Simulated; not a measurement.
{"formula": "ZrPdCuSi2", "space_group": "I-4m2", "property": "plasma frequency and Fermi velocity", "method": {"name": "r²SCAN", "program": "The DFT code and BoltzTraP2 26.3.1", "known_error": "In our tests on 28 metals, its plasma frequencies missed the measured ones by 13% in the median and were mostly too high, most of all in the magnets Fe and FeSn, at 1.7 and 2.6 times the measured."}, "notes": ["BoltzTraP2 interpolated the bands from 625 irreducible k-points. The sums over the Fermi surface are at 300 K, without spin–orbit coupling. The plasma frequency is Drude's, unscreened. All electrons are taken to have one mean free path λ, which isn't calculated. Correlations that make electrons heavier are left out."], "values": {"plasma_frequency_eV": 4.25, "rms_fermi_velocity_1e5_m_per_s": 6.21, "resistivity_times_mean_free_path_1e-16_ohm_m2": 17.5, "lowest_plasma_frequency_eV": 4.21, "highest_plasma_frequency_eV": 4.26, "resistivity_times_mean_free_path_along_best_axis_1e-16_ohm_m2": 16.8, "resistivity_times_mean_free_path_along_worst_axis_1e-16_ohm_m2": 17.9}, "structure": {"cell": {"a": 3.811, "c": 10.333}, "sites": [["Zr", "2a", 0, 0, 0], ["Pd", "2c", 0, 0.5, 0.25], ["Cu", "2d", 0, 0.5, 0.75], ["Si", "4e", 0, 0, 0.3894]], "relaxed_in": "r²SCAN", "starting_structure": "a guess, made by putting other elements into another crystal's structure, and relaxing or resizing it with learned potentials"}, "ground_state": {"method": "r²SCAN", "program": "dft", "energy_above_hull_meV_per_atom": 0, "magnetic_order": "none"}, "notes_on_the_results": {"notes": ["The plasma frequency is 4.26 eV in the ab plane and 4.21 along c, with a root mean square of 4.25. On their own k-mesh, these sums have 0.27 states per eV and atom at the Fermi level.", "The resistivity times λ is 17.9 × 10⁻¹⁶ Ω m² in the ab plane and 16.8 along c, with a harmonic mean of 17.5."]}, "run_times": {"this_property": ["r²SCAN single point with band energies, 4 runs (5 atoms, 576 k-points): from 12 s (bands at 100 k-points) to 26 s (bands at 320 k-points) on 4 vCPUs (AMD EPYC), summing to 76 s.", "r²SCAN single point with band energies (5 atoms, 576 k-points, bands at 625 k-points): 10 s on 16 vCPUs (AMD EPYC).", "BoltzTraP2, band interpolation and Boltzmann transport, 3 runs (5 atoms, 2 bands): from 4 s (100 irreducible k-points) to 5 s (625 irreducible k-points) on 4 vCPUs (AMD EPYC), summing to 13 s.", "Together these used 8.6 vCPU-minutes."]}}